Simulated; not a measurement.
{"material": "Ia-3 Sc₂O₃(100) on I4/mmm Ca₂ZnN₂(001)", "family": "junctions of semiconductors and insulators", "design": {"substrate": "Ca2ZnN2", "film": "Sc2O3", "fit": 1}, "method": "One abrupt interface between two stoichiometric slabs in vacuum, at 0 K, with the film strained to the substrate. Indices are on the axes of each space group's standard setting. Each crystal was relaxed beforehand in r²SCAN+rVV10 in VASP. The learned potential PET-MAD ranked its faces and endings, and with D3 chose the arrangement, and but for magnetic metals and some other magnets set the film's thinning and inner displacements and each slab's far face, which DFT holds as they are. r²SCAN+rVV10 in our DFT code (PAW, 480 eV, dipole correction) relaxed up to 6 Å on each side of the interface, and the same atoms of each slab alone, for up to three pairs of endings. The values are those of the pair with the highest work of separation less the cost of its two cuts, which is the potential's less what the bare slabs gain in DFT. Band edges are those of the unstrained bulk crystals in HSE06, plus any spin–orbit shift from r²SCAN in VASP, lined up by the atoms' potentials in each slab's middle, and followed to the interface along any field there.", "check_against_measurements": {"summary": "The valence offsets were compared with published measurements on 103 pairs, whatever face was measured, and the conduction offsets on 40, many of them derived from measured gaps. They were 0.91 and 0.93 eV off (root mean square). Half of the valence offsets were within 0.38 eV, but 19 missed by over 1 eV, and the worst by 3.9 eV. Sorted afterwards, those with a face that is said to be made neutral by a partly filled plane, or with a warning of a field, did no better than predicting no change, and those with a gap of over 6 eV were about 1.2 eV off. The work and the dipole are unchecked. About a fifth of the library was added after this comparison: most of its magnets, ordered alloys and semimetals, every crystal of over 24 atoms, and those with Pr, Nd or a noble gas.", "properties": {"valence offset": {"bar": "missed, with a mean error in a change of 0.92 eV, against a bar of 0.35 and 1.76 for predicting no change", "least_change_taken_as_resolved": "0.95 eV"}, "conduction offset": {"bar": "missed, with a mean error in a change of 0.70 eV, against a bar of 0.35 and 1.42 for predicting no change", "least_change_taken_as_resolved": "0.95 eV"}}}, "known_limit": "Our DFT code often warns that a k-mesh, which is shifted off Γ, lacks the crystal's symmetry. For 107 bulk crystals with that warning, the HSE06 gaps were within 0.1 eV of VASP's. Its effect on the slabs is untested.", "warnings": ["Only those faces of Sc₂O₃ that have small cells were tried, so it may have one of lower energy.", "Nothing tests how far the two crystals would react in time, or whether this interface could be grown. Other faces, endings or oxygen contents can give very different values."], "caution": "Some of these results are doubtful; see the notes after them.", "substrate": {"formula": "Ca2ZnN2", "space_group": "I4/mmm", "lattice_lengths_A": [3.563, 3.563, 12.53], "face": "(001)", "cells_in_the_ending": 1, "outer_planes_before_relaxing": "CaN, Zn at 2.0 Å", "on_the_relaxed_bare_face": "each element's outermost atom lies at a depth of 0.0 Å for Ca, 0.2 Å for N and 2.0 Å for Zn", "hse06_gap_eV": 1.6, "r2scan_rvv10_gap_without_spin_orbit_coupling_eV": 0.94, "spin_orbit_coupling_included": true, "bare_ionisation_energy_eV": 2.53, "bare_electron_affinity_eV": 0.93}, "film": {"formula": "Sc2O3", "space_group": "Ia-3", "lattice_lengths_A": [9.841, 9.841, 9.841], "face": "(100)", "cells_in_the_ending": 1, "outer_planes_before_relaxing": "O, Sc₂ at 1.2 Å, Sc₂ at 1.5 Å, O₇ at 2.3 Å (the cut goes through a plane of O₈, and leaves it partly filled, with O)", "on_the_relaxed_bare_face": "each element's outermost atom lies at a depth of 0.0 Å for O and 1.2 Å for Sc", "note": "The lattice lengths are the unstrained crystal's, and the bare levels the strained film's.", "hse06_gap_eV": 5.69, "r2scan_rvv10_gap_without_spin_orbit_coupling_eV": 4.42, "spin_orbit_coupling_included": false, "bare_ionisation_energy_eV": 6.47, "bare_electron_affinity_eV": 0.78}, "fit": "1 cell of Sc₂O₃(100) on 8 of Ca₂ZnN₂(001), with [010] along [1-10], in 101.6 Å² and 320 atoms; the film is strained by +2.4% and +2.4% in the plane and −2.1% along its normal", "values": {"valence_offset_eV": -3.41, "conduction_offset_eV": 0.67, "work_of_separation_J_per_m2": 1.94, "shortest_distance_across_A": 1.97, "interface_dipole_eV": 0.53, "alignment": "straddling (type I), with the lower conduction edge in Ca₂ZnN₂ and the higher valence edge in Ca₂ZnN₂"}, "standard_errors": {}, "definitions": {"valence_offset_eV": "The film's valence edge less the substrate's.", "conduction_offset_eV": "The film's conduction edge less the substrate's.", "work_of_separation_J_per_m2": "The energy to part the interface into two relaxed slabs, with the film still strained.", "shortest_distance_across_A": "The shortest distance between an atom of the substrate and one of the film.", "interface_dipole_eV": "How far joining raises the film's levels against the substrate's, from where a common vacuum level puts them."}, "search": ["the learned potential PET-MAD, with D3's dispersion, relaxed 32 placings of 2 pairs of endings, and has a work of separation of 2.04 J/m² for this one", "Ca₂ZnN₂ ends, before relaxing and in one cell of its face, in CaN, Zn at 2.0 Å", "Sc₂O₃ ends, before relaxing and in one cell of its face, in O, Sc₂ at 1.2 Å, Sc₂ at 1.5 Å, O₇ at 2.3 Å (the cut goes through a plane of O₈, and leaves it partly filled, with O)"], "other_endings": ["in the same DFT with Sc₂O₃ ending in O₂, Sc₂ at 1.2 Å, Sc₂ at 1.5 Å, O₆ at 2.3 Å (the cut goes through a plane of O₈, and leaves it partly filled, with O₂), which ranks 0.74 J/m² behind: valence offset −3.68 eV, conduction offset +0.40 eV, dipole +1.74 eV and work of separation 1.09 J/m², with a bare ionisation energy of 7.96 eV for Sc₂O₃ and Sc–N nearest across (its joined cell's furthest atom, of O, moved 0.85 Å)"], "bonding": "shortest distance across 1.97 Å (Sc–N, the film's atom first); contacts within 1.17 times their covalent radii and 0.7 Å of both atoms' shortest: Sc–N 3.9 per nm² at 1.97–2.04 Å, O–Ca 10.8 per nm² at 2.26–2.79 Å, Sc–Ca 1.0 per nm² at 3.21 Å", "structure": {"cell_A": [[7.127, 7.127, 0.0], [-7.127, 7.127, 0.0], [0.0, 0.0, 57.6]], "symbols": "Ca N Zn N Ca Ca N Zn N Ca Ca N Zn N Ca Ca N Zn N Ca Ca N Zn N Ca Ca N Zn N Ca Ca N Zn N Ca Ca N Zn N Ca Ca N Zn N Ca Ca N Zn N Ca Ca N Zn N Ca Ca N Zn N Ca Ca N Zn N Ca Ca N Zn N Ca Ca N Zn N Ca Ca N Zn N Ca Ca N Zn N Ca Ca N Zn N Ca Ca N Zn N Ca Ca N Zn N Ca Ca N Zn N Ca Ca N Zn N Ca Ca N Zn N Ca Ca N Zn N Ca Ca N Zn N Ca Ca N Zn N Ca Ca N Zn N Ca Ca N Zn N Ca Ca N Zn N Ca Ca N Zn N Ca Ca N Zn N Ca Ca N Zn N Ca O Sc Sc Sc Sc O O O O O O O O O O O Sc Sc Sc Sc Sc Sc Sc Sc O O O O O O O O O O O O Sc Sc Sc Sc Sc Sc Sc Sc O O O O O O O O O O O O Sc Sc Sc Sc Sc Sc Sc Sc O O O O O O O O O O O O Sc Sc Sc Sc Sc Sc Sc Sc O O O O O O O O O O O O Sc Sc Sc Sc Sc Sc Sc Sc O O O O O O O O O O O O Sc Sc Sc Sc Sc Sc Sc Sc O O O O O O O O O O O O Sc Sc Sc Sc Sc Sc Sc Sc O O O O O O O O O O O Sc Sc Sc Sc O", "substrate_atoms": 160, "positions_from_the_learned_potential_A": [[-3.56, 3.56, 6.64], [-1.78, 5.35, 6.88], [-1.78, 5.35, 8.71], [-1.78, 5.34, 10.53], [3.56, 10.69, 10.73], [-1.78, 5.34, 12.9], [-0.0, 7.13, 13.11], [3.56, 10.69, 14.94], [-3.56, 3.56, 16.76], [-1.78, 5.34, 16.98], [3.56, 10.69, 19.16], [-1.78, 5.34, 19.38], [-1.78, 5.34, 21.2], [-1.78, 5.34, 23.03], [3.56, 10.69, 23.24], [-1.78, 5.35, 25.41], [0.01, 7.13, 25.51], [-3.45, 3.51, 27.43], [-3.35, 3.52, 29.24], [-1.54, 5.41, 29.84], [-3.56, 7.13, 6.64], [-1.78, 8.91, 6.88], [-1.78, 8.91, 8.71], [-1.78, 8.91, 10.53], [-3.56, 7.13, 10.73], [-1.78, 8.91, 12.9], [-0.0, 10.69, 13.11], [-3.56, 7.13, 14.94], [-3.56, 7.13, 16.76], [-1.78, 8.91, 16.98], [-3.56, 7.13, 19.16], [-1.78, 8.91, 19.38], [-1.78, 8.91, 21.2], [-1.78, 8.91, 23.03], [-3.56, 7.13, 23.24], [-1.79, 8.91, 25.4], [-0.01, 10.69, 25.54], [-3.55, 7.12, 27.56], [-3.64, 7.06, 29.4], [-1.89, 8.95, 29.85], [0.0, 0.0, 6.64], [1.78, 1.78, 6.88], [1.78, 1.78, 8.71], [-5.34, 8.91, 10.53], [0.0, 14.25, 10.73], [1.78, 1.78, 12.9], [3.56, 3.56, 13.11], [0.0, 0.0, 14.94], [0.0, 0.0, 16.76], [1.78, 1.78, 16.98], [0.0, 0.0, 19.16], [1.78, 1.78, 19.38], [1.78, 1.78, 21.2], [1.78, 1.78, 23.03], [0.0, 0.0, 23.24], [1.79, 1.8, 25.43], [3.56, 3.57, 25.55], [-7.12, 7.13, 27.53], [-7.06, 7.08, 29.37], [1.93, 2.12, 29.67], [0.0, 3.56, 6.64], [1.78, 5.35, 6.88], [1.78, 5.35, 8.71], [1.78, 5.34, 10.53], [0.0, 3.56, 10.73], [1.78, 5.34, 12.9], [3.56, 7.13, 13.11], [-0.0, 3.56, 14.94], [0.0, 3.56, 16.76], [1.78, 5.34, 16.98], [-0.0, 3.56, 19.16], [1.78, 5.34, 19.38], [1.78, 5.34, 21.2], [1.78, 5.34, 23.03], [0.0, 3.56, 23.24], [1.79, 5.35, 25.4], [3.57, 7.13, 25.72], [0.02, 3.64, 27.32], [0.09, 3.7, 29.1], [1.67, 5.36, 29.56], [0.0, 7.13, 6.64], [1.78, 8.91, 6.88], [1.78, 8.91, 8.71], [1.78, 8.91, 10.53], [0.0, 7.13, 10.73], [1.78, 8.91, 12.9], [3.56, 10.69, 13.11], [-0.0, 7.13, 14.94], [0.0, 7.13, 16.76], [1.78, 8.91, 16.98], [-0.0, 7.13, 19.16], [1.78, 8.91, 19.38], [1.78, 8.91, 21.2], [1.78, 8.91, 23.03], [-0.0, 7.13, 23.24], [1.77, 8.9, 25.43], [3.56, 10.69, 25.63], [-0.1, 7.13, 27.3], [-0.24, 7.1, 29.07], [1.11, 8.69, 29.91], [0.0, 10.69, 6.64], [-5.35, 5.35, 6.88], [-5.34, 5.35, 8.71], [-5.34, 5.34, 10.53], [0.0, 10.69, 10.73], [1.78, 12.47, 12.9], [-3.56, 7.13, 13.11], [-0.0, 10.69, 14.94], [0.0, 10.69, 16.76], [1.78, 12.47, 16.98], [-0.0, 10.69, 19.16], [1.78, 12.47, 19.38], [1.78, 12.47, 21.2], [-5.34, 5.34, 23.03], [-0.0, 10.69, 23.24], [1.78, 12.46, 25.42], [-3.56, 7.12, 25.73], [-0.06, 10.62, 27.35], [-0.03, 10.63, 29.14], [1.7, 12.29, 29.27], [3.56, 3.56, 6.64], [5.34, 5.35, 6.88], [5.35, 5.35, 8.71], [-1.78, 12.47, 10.53], [-3.56, 10.69, 10.73], [5.34, 5.34, 12.9], [7.13, 7.13, 13.11], [3.56, 3.56, 14.94], [3.56, 3.56, 16.76], [5.34, 5.34, 16.98], [3.56, 3.56, 19.16], [5.34, 5.34, 19.38], [5.34, 5.34, 21.2], [5.34, 5.34, 23.03], [3.56, 3.56, 23.24], [5.34, 5.34, 25.43], [-7.12, 7.13, 25.71], [-3.51, 10.73, 27.37], [-3.47, 10.74, 29.16], [-1.71, 12.19, 29.83], [3.56, 7.13, 6.64], [-1.78, 1.78, 6.88], [-1.78, 1.78, 8.71], [-1.78, 1.78, 10.53], [3.56, 7.13, 10.73], [5.34, 8.91, 12.9], [-0.0, 3.56, 13.11], [3.56, 7.13, 14.94], [3.56, 7.13, 16.76], [5.34, 8.91, 16.98], [3.56, 7.13, 19.16], [5.34, 8.91, 19.38], [5.34, 8.91, 21.2], [-1.78, 1.78, 23.03], [3.56, 7.13, 23.24], [5.35, 8.9, 25.42], [-0.01, 3.56, 25.52], [3.53, 7.11, 27.55], [3.43, 7.02, 29.37], [-1.39, 2.03, 29.75], [1.48, 3.46, 50.96], [-0.51, 7.04, 49.78], [3.0, 3.58, 49.79], [-0.18, 10.54, 49.43], [0.05, 3.23, 49.61], [-2.22, 10.0, 49.34], [-0.13, 1.33, 48.97], [0.15, 5.44, 49.06], [1.72, 10.7, 49.04], [-2.17, 6.89, 48.94], [3.33, 5.25, 48.86], [3.51, 8.26, 48.84], [-1.73, 3.5, 48.55], [-0.38, 12.12, 48.38], [1.65, 3.24, 48.3], [0.03, 8.61, 48.75], [1.68, 5.23, 47.57], [5.14, 8.68, 47.9], [1.55, 12.07, 47.57], [-2.06, 8.63, 47.66], [2.06, 8.91, 47.84], [1.19, 1.41, 47.49], [4.88, 5.01, 47.57], [-1.72, 5.24, 47.64], [5.24, 6.79, 46.73], [-3.61, 5.03, 46.77], [1.53, 7.11, 46.76], [-3.89, 8.71, 46.8], [1.28, 10.56, 46.36], [-1.7, 10.33, 46.46], [-0.06, 4.85, 46.38], [-0.31, 1.89, 46.31], [-1.75, 7.05, 46.28], [3.54, 8.98, 46.27], [3.27, 4.96, 46.18], [-5.77, 6.76, 46.43], [-3.74, 6.89, 45.62], [3.38, 7.02, 45.59], [6.64, 7.18, 45.25], [-3.49, 10.23, 45.25], [0.07, 6.68, 45.26], [3.13, 10.7, 45.24], [-0.2, 3.38, 44.89], [-0.2, 10.47, 44.91], [-2.21, 3.23, 44.24], [-0.33, 8.47, 44.24], [-0.06, 12.52, 44.24], [1.83, 3.5, 44.24], [1.9, 6.84, 44.12], [4.84, 7.02, 44.12], [-3.86, 5.46, 44.12], [-3.66, 8.4, 44.12], [-2.03, 10.63, 43.74], [-0.33, 5.21, 43.74], [1.65, 10.35, 43.74], [-0.05, 1.52, 43.74], [1.59, 12.28, 42.85], [-1.97, 8.71, 42.85], [1.59, 5.15, 42.85], [5.15, 8.71, 42.85], [-5.29, 8.96, 42.85], [1.34, 8.46, 42.85], [-2.22, 4.9, 42.85], [-1.72, 12.52, 42.85], [-1.91, 6.79, 41.97], [3.51, 5.09, 41.97], [-5.6, 7.07, 41.97], [3.23, 8.77, 41.97], [1.27, 3.46, 41.59], [-1.66, 3.27, 41.59], [-0.09, 11.96, 41.59], [-0.29, 9.03, 41.59], [5.39, 7.07, 41.46], [-3.62, 8.95, 41.46], [-3.89, 4.91, 41.46], [1.35, 6.79, 41.46], [3.37, 6.93, 40.79], [-3.76, 6.93, 40.79], [-0.45, 7.19, 40.44], [3.63, 10.24, 40.44], [0.06, 13.8, 40.44], [3.12, 3.62, 40.44], [-0.19, 10.49, 40.09], [-0.19, 3.37, 40.09], [-2.21, 10.36, 39.43], [-0.33, 1.34, 39.42], [-0.06, 5.39, 39.42], [1.83, 10.63, 39.43], [-5.22, 6.84, 39.3], [-2.29, 7.02, 39.3], [3.27, 5.46, 39.3], [3.47, 8.4, 39.3], [-2.03, 3.51, 38.92], [-0.33, 12.34, 38.92], [1.65, 3.23, 38.92], [-0.05, 8.65, 38.92], [1.59, 5.15, 38.04], [5.15, 8.71, 38.03], [1.59, 12.27, 38.04], [-1.97, 8.71, 38.04], [1.84, 8.96, 38.04], [-5.79, 8.46, 38.04], [-2.22, 12.03, 38.04], [-1.72, 5.4, 38.04], [5.21, 6.79, 37.15], [-3.61, 5.09, 37.15], [1.53, 7.07, 37.15], [-3.9, 8.77, 37.15], [1.27, 10.59, 36.77], [-1.66, 10.4, 36.77], [-0.09, 4.83, 36.77], [-0.29, 1.9, 36.77], [-1.73, 7.07, 36.65], [3.5, 8.95, 36.65], [3.24, 4.91, 36.65], [-5.78, 6.79, 36.64], [-3.78, 6.94, 35.96], [3.38, 6.97, 35.99], [6.69, 7.19, 35.67], [-3.49, 10.2, 35.62], [0.07, 6.72, 35.68], [3.08, 10.76, 35.64], [-0.08, 3.4, 35.35], [-0.22, 10.42, 35.32], [-2.11, 3.32, 34.77], [-0.41, 8.43, 34.59], [-0.15, 12.44, 34.74], [1.87, 3.54, 34.44], [1.92, 6.93, 34.47], [4.84, 7.15, 34.46], [-3.89, 5.39, 34.44], [-3.62, 8.39, 34.51], [-2.06, 10.59, 34.13], [-0.23, 5.27, 34.17], [1.58, 10.3, 34.09], [-0.03, 1.56, 34.2], [1.35, 12.22, 33.27], [-2.0, 8.71, 33.13], [1.72, 5.35, 33.26], [5.31, 8.92, 33.37], [-5.25, 9.0, 33.15], [1.05, 8.44, 33.09], [-2.08, 5.02, 33.47], [5.29, 5.33, 33.4], [-2.1, 6.58, 32.21], [3.59, 5.28, 32.34], [-5.48, 7.03, 32.73], [2.63, 8.87, 31.88], [-1.98, 3.55, 32.08], [-0.43, 12.43, 32.02], [-0.44, 8.98, 31.86], [5.27, 7.77, 31.71], [-3.59, 8.91, 31.8], [-4.75, 4.98, 31.46], [1.35, 6.56, 31.73], [3.38, 7.07, 31.35], [-3.86, 6.91, 31.42], [3.42, 10.51, 31.16], [0.06, 0.1, 31.4], [0.67, 2.05, 31.54]], "relaxed_positions_A": [[-3.56, 3.56, 6.64], [-1.78, 5.35, 6.88], [-1.78, 5.35, 8.71], [-1.78, 5.34, 10.53], [3.56, 10.69, 10.73], [-1.78, 5.34, 12.9], [0.0, 7.13, 13.11], [3.56, 10.69, 14.94], [-3.56, 3.56, 16.76], [-1.78, 5.34, 16.98], [3.56, 10.69, 19.16], [-1.78, 5.34, 19.38], [-1.78, 5.34, 21.2], [-1.78, 5.34, 23.03], [3.56, 10.69, 23.24], [-1.77, 5.35, 25.41], [0.0, 7.13, 25.53], [-3.46, 3.49, 27.45], [-3.39, 3.52, 29.26], [-1.56, 5.4, 29.8], [-3.56, 7.13, 6.64], [-1.78, 8.91, 6.88], [-1.78, 8.91, 8.71], [-1.78, 8.91, 10.53], [-3.56, 7.13, 10.73], [-1.78, 8.91, 12.9], [0.0, 10.69, 13.11], [-3.56, 7.13, 14.94], [-3.56, 7.13, 16.76], [-1.78, 8.91, 16.98], [-3.56, 7.13, 19.16], [-1.78, 8.91, 19.38], [-1.78, 8.91, 21.2], [-1.78, 8.91, 23.03], [-3.56, 7.13, 23.24], [-1.79, 8.91, 25.41], [-0.0, 10.69, 25.57], [-3.54, 7.12, 27.58], [-3.62, 7.06, 29.43], [-1.88, 8.95, 29.85], [0.0, 0.0, 6.64], [1.78, 1.78, 6.88], [1.78, 1.78, 8.71], [-5.34, 8.91, 10.53], [0.0, 14.25, 10.73], [1.78, 1.78, 12.9], [3.56, 3.56, 13.11], [0.0, 0.0, 14.94], [0.0, 0.0, 16.76], [1.78, 1.78, 16.98], [0.0, 0.0, 19.16], [1.78, 1.78, 19.38], [1.78, 1.78, 21.2], [1.78, 1.78, 23.03], [0.0, 0.0, 23.24], [1.79, 1.8, 25.44], [3.56, 3.57, 25.57], [-7.12, 7.13, 27.54], [-7.07, 7.07, 29.38], [1.92, 2.13, 29.69], [0.0, 3.56, 6.64], [1.78, 5.35, 6.88], [1.78, 5.35, 8.71], [1.78, 5.34, 10.53], [0.0, 3.56, 10.73], [1.78, 5.34, 12.9], [3.56, 7.13, 13.11], [0.0, 3.56, 14.94], [0.0, 3.56, 16.76], [1.78, 5.34, 16.98], [0.0, 3.56, 19.16], [1.78, 5.34, 19.38], [1.78, 5.34, 21.2], [1.78, 5.34, 23.03], [0.0, 3.56, 23.24], [1.78, 5.35, 25.4], [3.58, 7.14, 25.74], [0.01, 3.63, 27.34], [0.06, 3.68, 29.13], [1.66, 5.38, 29.53], [0.0, 7.13, 6.64], [1.78, 8.91, 6.88], [1.78, 8.91, 8.71], [1.78, 8.91, 10.53], [0.0, 7.13, 10.73], [1.78, 8.91, 12.9], [3.56, 10.69, 13.11], [0.0, 7.13, 14.94], [0.0, 7.13, 16.76], [1.78, 8.91, 16.98], [0.0, 7.13, 19.16], [1.78, 8.91, 19.38], [1.78, 8.91, 21.2], [1.78, 8.91, 23.03], [0.0, 7.13, 23.24], [1.77, 8.9, 25.43], [3.56, 10.68, 25.65], [-0.1, 7.14, 27.33], [-0.22, 7.1, 29.11], [1.15, 8.7, 29.91], [0.0, 10.69, 6.64], [-5.35, 5.35, 6.88], [-5.34, 5.35, 8.71], [-5.34, 5.34, 10.53], [0.0, 10.69, 10.73], [1.78, 12.47, 12.9], [-3.56, 7.13, 13.11], [0.0, 10.69, 14.94], [0.0, 10.69, 16.76], [1.78, 12.47, 16.98], [0.0, 10.69, 19.16], [1.78, 12.47, 19.38], [1.78, 12.47, 21.2], [-5.34, 5.34, 23.03], [0.0, 10.69, 23.24], [1.78, 12.46, 25.42], [-3.56, 7.12, 25.75], [-0.05, 10.61, 27.38], [-0.02, 10.63, 29.17], [1.71, 12.29, 29.3], [3.56, 3.56, 6.64], [5.34, 5.35, 6.88], [5.35, 5.35, 8.71], [-1.78, 12.47, 10.53], [-3.56, 10.69, 10.73], [5.34, 5.34, 12.9], [7.13, 7.13, 13.11], [3.56, 3.56, 14.94], [3.56, 3.56, 16.76], [5.34, 5.34, 16.98], [3.56, 3.56, 19.16], [5.34, 5.34, 19.38], [5.34, 5.34, 21.2], [5.34, 5.34, 23.03], [3.56, 3.56, 23.24], [5.34, 5.34, 25.44], [-7.12, 7.13, 25.73], [-3.51, 10.73, 27.39], [-3.49, 10.76, 29.19], [-1.71, 12.2, 29.81], [3.56, 7.13, 6.64], [-1.78, 1.78, 6.88], [-1.78, 1.78, 8.71], [-1.78, 1.78, 10.53], [3.56, 7.13, 10.73], [5.34, 8.91, 12.9], [0.0, 3.56, 13.11], [3.56, 7.13, 14.94], [3.56, 7.13, 16.76], [5.34, 8.91, 16.98], [3.56, 7.13, 19.16], [5.34, 8.91, 19.38], [5.34, 8.91, 21.2], [-1.78, 1.78, 23.03], [3.56, 7.13, 23.24], [5.36, 8.9, 25.42], [-0.01, 3.55, 25.54], [3.54, 7.12, 27.57], [3.44, 7.05, 29.4], [-1.42, 2.0, 29.73], [1.47, 3.47, 51.0], [-0.52, 7.04, 49.83], [2.99, 3.59, 49.84], [-0.19, 10.55, 49.48], [0.04, 3.24, 49.66], [-2.23, 10.0, 49.39], [-0.15, 1.34, 49.01], [0.14, 5.44, 49.1], [1.71, 10.7, 49.08], [-2.18, 6.9, 48.98], [3.32, 5.26, 48.9], [3.5, 8.27, 48.89], [-1.74, 3.5, 48.6], [-0.39, 12.13, 48.42], [1.64, 3.25, 48.35], [0.02, 8.61, 48.79], [1.67, 5.24, 47.61], [5.13, 8.69, 47.94], [1.54, 12.08, 47.61], [-2.08, 8.64, 47.7], [2.05, 8.92, 47.88], [1.18, 1.42, 47.53], [4.87, 5.02, 47.62], [-1.73, 5.24, 47.69], [5.23, 6.8, 46.78], [-3.62, 5.04, 46.82], [1.52, 7.12, 46.8], [-3.9, 8.72, 46.84], [1.27, 10.57, 46.4], [-1.71, 10.34, 46.5], [-0.07, 4.86, 46.42], [-0.32, 1.9, 46.36], [-1.77, 7.05, 46.32], [3.53, 8.98, 46.32], [3.26, 4.97, 46.22], [-5.78, 6.76, 46.47], [-3.75, 6.9, 45.66], [3.37, 7.03, 45.63], [6.63, 7.19, 45.29], [-3.5, 10.24, 45.29], [0.06, 6.69, 45.31], [3.12, 10.71, 45.29], [-0.21, 3.39, 44.93], [-0.21, 10.48, 44.95], [-2.22, 3.24, 44.29], [-0.34, 8.47, 44.29], [-0.07, 12.52, 44.29], [1.82, 3.51, 44.29], [1.89, 6.84, 44.16], [4.83, 7.03, 44.16], [-3.87, 5.47, 44.16], [-3.67, 8.4, 44.16], [-2.05, 10.64, 43.78], [-0.35, 5.22, 43.78], [1.64, 10.36, 43.78], [-0.06, 1.53, 43.78], [1.58, 12.28, 42.9], [-1.98, 8.72, 42.9], [1.58, 5.16, 42.9], [5.14, 8.72, 42.9], [-5.3, 8.97, 42.9], [1.33, 8.47, 42.9], [-2.24, 4.91, 42.9], [-1.73, 12.53, 42.9], [-1.92, 6.8, 42.01], [3.5, 5.09, 42.01], [-5.61, 7.08, 42.01], [3.22, 8.78, 42.01], [1.26, 3.47, 41.63], [-1.67, 3.28, 41.63], [-0.1, 11.97, 41.63], [-0.3, 9.03, 41.63], [5.38, 7.07, 41.51], [-3.63, 8.96, 41.51], [-3.9, 4.91, 41.51], [1.34, 6.8, 41.5], [3.36, 6.94, 40.84], [-3.77, 6.94, 40.84], [-0.46, 7.19, 40.49], [3.62, 10.24, 40.49], [0.05, 13.81, 40.49], [3.11, 3.63, 40.49], [-0.2, 10.5, 40.14], [-0.2, 3.37, 40.14], [-2.22, 10.36, 39.47], [-0.34, 1.35, 39.47], [-0.07, 5.4, 39.47], [1.82, 10.64, 39.47], [-5.23, 6.84, 39.34], [-2.3, 7.03, 39.34], [3.26, 5.47, 39.34], [3.46, 8.4, 39.34], [-2.05, 3.51, 38.97], [-0.35, 12.34, 38.96], [1.64, 3.23, 38.97], [-0.06, 8.66, 38.97], [1.58, 5.16, 38.08], [5.14, 8.72, 38.08], [1.58, 12.28, 38.08], [-1.98, 8.72, 38.08], [1.83, 8.97, 38.08], [-5.8, 8.47, 38.08], [-2.24, 12.03, 38.08], [-1.73, 5.41, 38.08], [5.2, 6.8, 37.19], [-3.62, 5.09, 37.19], [1.52, 7.08, 37.19], [-3.91, 8.78, 37.19], [1.26, 10.59, 36.82], [-1.67, 10.41, 36.82], [-0.1, 4.84, 36.81], [-0.3, 1.91, 36.81], [-1.75, 7.07, 36.69], [3.49, 8.96, 36.69], [3.23, 4.91, 36.69], [-5.79, 6.8, 36.69], [-3.78, 6.95, 35.99], [3.37, 6.98, 36.02], [6.67, 7.2, 35.7], [-3.5, 10.21, 35.65], [0.06, 6.72, 35.7], [3.07, 10.76, 35.66], [-0.1, 3.4, 35.37], [-0.23, 10.43, 35.34], [-2.13, 3.31, 34.8], [-0.41, 8.43, 34.63], [-0.15, 12.46, 34.78], [1.86, 3.54, 34.49], [1.91, 6.92, 34.52], [4.83, 7.16, 34.51], [-3.91, 5.4, 34.49], [-3.63, 8.4, 34.56], [-2.06, 10.6, 34.17], [-0.25, 5.27, 34.21], [1.58, 10.31, 34.13], [-0.05, 1.57, 34.23], [1.35, 12.23, 33.29], [-2.01, 8.71, 33.15], [1.71, 5.35, 33.3], [5.3, 8.92, 33.39], [-5.26, 9.0, 33.17], [1.04, 8.43, 33.11], [-2.1, 5.03, 33.49], [5.29, 5.35, 33.43], [-2.12, 6.64, 32.32], [3.58, 5.3, 32.42], [-5.48, 7.04, 32.78], [2.66, 8.87, 31.95], [-1.97, 3.56, 32.11], [-0.42, 12.43, 32.06], [-0.43, 8.99, 31.9], [5.27, 7.76, 31.74], [-3.59, 8.93, 31.84], [-4.72, 5.0, 31.51], [1.34, 6.57, 31.78], [3.38, 7.06, 31.38], [-3.85, 6.93, 31.44], [3.42, 10.51, 31.2], [0.06, 0.1, 31.42], [0.67, 2.04, 31.57]], "largest_force_eV_per_A": 0.01}, "notes_on_the_results": {"warnings": ["Sc₂O₃'s bare levels, and so the dipole, are those of its partly filled plane, and may be far from a real surface's. So may the line-up, where the crystals hardly bond.", "The joined cell has rearranged, moving an atom of O in Sc₂O₃ by 3.2 Å, and another search could end elsewhere."]}, "run_times": ["structure search with the learned potential PET-MAD and D3 (320 atoms): 838 s on 16 vCPUs (AMD EPYC).", "r²SCAN+rVV10 potentials and edges of a bulk crystal in our DFT code, 2 runs (5 to 40 atoms): 7 to 10 s each on 16 vCPUs (Intel Xeon).", "HSE06 band edges of a bulk crystal in our DFT code (5 atoms): 6 s on 16 vCPUs (AMD EPYC).", "HSE06 band edges of a bulk crystal in our DFT code (40 atoms): 41 s on 60 vCPUs (AMD EPYC).", "r²SCAN+rVV10 relaxation of a slab in our DFT code, 5 runs (160 to 320 atoms): 127 to 2,209 s each on 16 vCPUs (AMD EPYC).", "r²SCAN+rVV10 single point of a slab in our DFT code, 5 runs (160 to 320 atoms): 70 to 461 s each on 16 vCPUs (AMD EPYC)."]}